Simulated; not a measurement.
{"series": "Pd at the grain boundaries of Ru (hcp)", "what_changes": "the boundary", "about": "These values are gathered from the members' own records, and the series may have further members that aren't given here. A pair of members is compared in the methods that have both. The methods disagree on it if two put it in opposite orders, each by more than any stated margin, and it's otherwise too close to tell if one is within that margin. Signs are counted likewise. A percentage is null where the mean size is within the margin. Agreement between methods doesn't show that they're right.", "quantities": [{"quantity": "segregation energy, in eV: the guest's lowest form at the boundary less its lowest in the bulk, so negative where it's bound", "methods_and_checks": ["r²SCAN relaxations, from a learned potential's search, with the other methods as single points on those structures, scaled to their own lattices. They're at 0 K, with one guest in a small periodic cell. In our tests on 14 cases in metals, twice the area moved the lowest segregation energy by 0.04 eV on average (6% of the mean size, and at most 0.20 eV), and the change in the work of separation by 0.05 eV on average (5% of the mean size, and at most 0.39 eV). Harder searches on other potentials found a form over 0.05 eV lower, in the bulk or at the boundary, in none of 40 random cases, and on the faces in 1 of 40. This sort missed its lab check, of segregation energies in metals. Differences between guests' enthalpies in one metal were off by 0.43 eV, or 139% of their measured size. The median of three of our higher-energy boundaries stood for a polycrystal. Ours is the lowest site's energy at 0 K, while a measurement is made hot, and averages over many sites."], "members": [{"member": "(10-11)[1-210] symmetric tilt boundary", "r²SCAN": -0.14, "PBEsol": -0.12, "RPBE": -0.14}, {"member": "(11-22)[1-100] symmetric tilt boundary", "r²SCAN": -0.25, "PBEsol": -0.23, "RPBE": -0.24}, {"member": "(10-12)[1-210] symmetric tilt boundary", "r²SCAN": -0.33, "PBEsol": -0.3, "RPBE": -0.33}, {"member": "(11-21)[1-100] symmetric tilt boundary", "r²SCAN": -0.27, "PBEsol": -0.26, "RPBE": -0.25}, {"member": "(20-21)[1-210] symmetric tilt boundary", "r²SCAN": -0.58, "PBEsol": -0.54, "RPBE": -0.55}, {"member": "Σ7 (0001) twist boundary", "r²SCAN": -0.44, "PBEsol": -0.41, "RPBE": -0.41}, {"member": "Σ7 (21-30)[0001] symmetric tilt boundary", "r²SCAN": -0.82, "PBEsol": -0.76, "RPBE": -0.79}, {"member": "(21-31) twin boundary", "r²SCAN": -0.54, "PBEsol": -0.5, "RPBE": -0.52}], "agreement": {"margin": 0.05, "all methods": {"on_each_member's_sign": {"agree": 8, "disagree": 0}, "on_each_pair's_order": {"agree": 25, "disagree": 0, "too_close_to_tell": 3}}, "PBEsol against r²SCAN": {"on_each_member's_sign": {"agree": 8, "disagree": 0}, "on_each_pair's_order": {"agree": 25, "disagree": 0, "too_close_to_tell": 3}, "mean_difference": 0.0312, "mean_absolute_difference_as_percent_of_the_mean_size": 7.4, "mean_absolute_difference_in_changes_between_members_as_percent_of_their_mean_size": 7.0}, "RPBE against r²SCAN": {"on_each_member's_sign": {"agree": 8, "disagree": 0}, "on_each_pair's_order": {"agree": 26, "disagree": 0, "too_close_to_tell": 2}, "mean_difference": 0.0175, "mean_absolute_difference_as_percent_of_the_mean_size": 4.2, "mean_absolute_difference_in_changes_between_members_as_percent_of_their_mean_size": 5.7}}}, {"quantity": "change in the ideal work of separation, in eV for each guest, when the boundary is parted into two free faces, with the guest in its lowest form on or just under either face", "methods_and_checks": ["r²SCAN relaxations, from a learned potential's search, with the other methods as single points on those structures, scaled to their own lattices. They're at 0 K, with one guest in a small periodic cell. In our tests on 14 cases in metals, twice the area moved the lowest segregation energy by 0.04 eV on average (6% of the mean size, and at most 0.20 eV), and the change in the work of separation by 0.05 eV on average (5% of the mean size, and at most 0.39 eV). Harder searches on other potentials found a form over 0.05 eV lower, in the bulk or at the boundary, in none of 40 random cases, and on the faces in 1 of 40. This sort passed its lab check, of the sign of a guest's effect on cohesion in metals. Most of those measurements are loose, and the size of the change is unchecked."], "members": [{"member": "(10-11)[1-210] symmetric tilt boundary", "r²SCAN": -0.99, "PBEsol": -0.98, "RPBE": -0.97}, {"member": "(11-22)[1-100] symmetric tilt boundary", "note": "In r²SCAN, on the faces, the cell without the guest is magnetic, which may be an artefact.", "r²SCAN": -1.0, "PBEsol": -0.99, "RPBE": -1.0}, {"member": "(10-12)[1-210] symmetric tilt boundary", "r²SCAN": -0.93, "PBEsol": -0.89, "RPBE": -0.98}, {"member": "(11-21)[1-100] symmetric tilt boundary", "note": "In r²SCAN, on the faces, the cell without the guest is magnetic, which may be an artefact.", "r²SCAN": -1.12, "PBEsol": -1.1, "RPBE": -1.15}, {"member": "(20-21)[1-210] symmetric tilt boundary", "note": "In r²SCAN, on the faces, the cell without the guest is magnetic, which may be an artefact.", "r²SCAN": -0.55, "PBEsol": -0.55, "RPBE": -0.56}, {"member": "Σ7 (0001) twist boundary", "r²SCAN": -0.41, "PBEsol": -0.41, "RPBE": -0.44}, {"member": "Σ7 (21-30)[0001] symmetric tilt boundary", "note": "In r²SCAN, PBEsol and RPBE, on the faces, the cell without the guest is magnetic, which may be an artefact.", "r²SCAN": -0.66, "PBEsol": -0.63, "RPBE": -0.66}, {"member": "(21-31) twin boundary", "note": "In r²SCAN, on the faces, the cell without the guest is magnetic, which may be an artefact.", "r²SCAN": -0.91, "PBEsol": -0.93, "RPBE": -0.95}], "agreement": {"margin": 0.05, "all methods": {"on_each_member's_sign": {"agree": 8, "disagree": 0}, "on_each_pair's_order": {"agree": 22, "disagree": 0, "too_close_to_tell": 6}}, "PBEsol against r²SCAN": {"on_each_member's_sign": {"agree": 8, "disagree": 0}, "on_each_pair's_order": {"agree": 25, "disagree": 0, "too_close_to_tell": 3}, "mean_difference": 0.0113, "mean_absolute_difference_as_percent_of_the_mean_size": 2.0, "mean_absolute_difference_in_changes_between_members_as_percent_of_their_mean_size": 7.7}, "RPBE against r²SCAN": {"on_each_member's_sign": {"agree": 8, "disagree": 0}, "on_each_pair's_order": {"agree": 22, "disagree": 0, "too_close_to_tell": 6}, "mean_difference": -0.0175, "mean_absolute_difference_as_percent_of_the_mean_size": 2.7, "mean_absolute_difference_in_changes_between_members_as_percent_of_their_mean_size": 9.7}}}]}